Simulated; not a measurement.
{"formula": "La3Cd2Sb3O14", "space_group": "R-3m", "property": "Bader charges", "method": {"name": "r²SCAN, with Bader's analysis of the density", "program": "our DFT code", "known_error": "In our tests on over 100 crystals, our DFT code's and VASP's mean charges of an element differed by 0.01 e in the median, and by about 0.3 e at most, in perchlorates, where our DFT code's match a calculation with all the electrons."}, "notes": ["A Bader charge is not an oxidation state: in a salt it's usually smaller, and in an alloy it also counts how the atoms share the space.", "Our own script averages the atoms' charges, and gives any maximum of the density on a bond between two like atoms of a non-metal or metalloid to those atoms.", "The values leave out spin–orbit coupling.", "The remaining notes are on the crystal's structure and ground state.", "The gap in r²SCAN is typically 20 to 30% too narrow, by our tests."], "structure": {"cell": {"a": 7.631, "c": 17.996}, "sites": [["La", "9d", 0.5, 0, 0.5], ["Cd", "3a", 0, 0, 0], ["Cd", "3b", 0, 0, 0.5], ["Sb", "9e", 0.5, 0, 0], ["O", "6c", 0, 0, 0.1178], ["O", "18h", 0.1303, 0.8697, 0.6824], ["O", "18h", 0.1531, 0.8469, 0.441]], "relaxed_in": "r²SCAN", "starting_structure": "a guess, made by putting other elements into another crystal's structure, and relaxing or resizing it with learned potentials"}, "values": {"mean_charges_e": {"La": 2.2, "Cd": 1.35, "Sb": 3.07, "O": -1.32}, "mean_basin_volumes_Å3": {"La": 18.0, "Cd": 14.7, "Sb": 9.1, "O": 13.7}}, "ground_state": {"method": "r²SCAN", "program": "our DFT code", "energy_above_hull_meV_per_atom": 0, "magnetic_order": "none"}, "run_times": {"this_property": ["Our DFT code, r²SCAN single point with Bader charges (22 atoms, 5×5×5 k-mesh): 42 s on 4 vCPUs (Intel Xeon)."]}}